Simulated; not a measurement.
{"material": "F-43m GaP(100) on C2/c Bi₂Ti₄O₁₁(100)", "family": "junctions of semiconductors and insulators", "design": {"substrate": "Bi2Ti4O11", "film": "GaP", "fit": 1}, "method": "One abrupt interface between two stoichiometric slabs in vacuum, at 0 K, with the film strained to the substrate. Indices are on the axes of each space group's standard setting. Each crystal was relaxed beforehand in r²SCAN+rVV10 in VASP. The learned potential PET-MAD ranked its faces and endings, and with D3 chose the arrangement, and but for magnetic metals and some other magnets set the film's thinning and inner displacements and each slab's far face, which DFT holds as they are. r²SCAN+rVV10 in our DFT code (PAW, 480 eV, dipole correction) relaxed up to 6 Å on each side of the interface, and the same atoms of each slab alone, for up to three pairs of endings. The values are those of the pair with the highest work of separation less the cost of its two cuts, which is the potential's less what the bare slabs gain in DFT. Band edges are those of the unstrained bulk crystals in HSE06, plus any spin–orbit shift from r²SCAN in VASP, lined up by the atoms' potentials in each slab's middle, and followed to the interface along any field there.", "check_against_measurements": {"summary": "The valence offsets were compared with published measurements on 103 pairs, whatever face was measured, and the conduction offsets on 40, many of them derived from measured gaps. They were 0.91 and 0.93 eV off (root mean square). Half of the valence offsets were within 0.38 eV, but 19 missed by over 1 eV, and the worst by 3.9 eV. Sorted afterwards, those with a face that is said to be made neutral by a partly filled plane, or with a warning of a field, did no better than predicting no change, and those with a gap of over 6 eV were about 1.2 eV off. The work and the dipole are unchecked. About a fifth of the library was added after this comparison: most of its magnets, ordered alloys and semimetals, every crystal of over 24 atoms, and those with Pr, Nd or a noble gas.", "properties": {"valence offset": {"bar": "missed, with a mean error in a change of 0.92 eV, against a bar of 0.35 and 1.76 for predicting no change", "least_change_taken_as_resolved": "0.95 eV"}, "conduction offset": {"bar": "missed, with a mean error in a change of 0.70 eV, against a bar of 0.35 and 1.42 for predicting no change", "least_change_taken_as_resolved": "0.95 eV"}}}, "known_limit": "Our DFT code often warns that a k-mesh, which is shifted off Γ, lacks the crystal's symmetry. For 107 bulk crystals with that warning, the HSE06 gaps were within 0.1 eV of VASP's. Its effect on the slabs is untested.", "warnings": ["Only those faces of Bi₂Ti₄O₁₁ that have small cells were tried, so it may have one of lower energy.", "Nothing tests how far the two crystals would react in time, or whether this interface could be grown. Other faces, endings or oxygen contents can give very different values."], "caution": "Some of these results are doubtful; see the notes after them.", "substrate": {"formula": "Bi2Ti4O11", "space_group": "C2/c", "lattice_lengths_A": [14.6, 3.801, 14.941], "face": "(100)", "cells_in_the_ending": 1, "outer_planes_before_relaxing": "BiO, O at 0.8 Å, O at 1.3 Å, BiO at 2.1 Å (the cut goes through a plane of Bi₂O₂, and leaves it partly filled, with BiO)", "on_the_relaxed_bare_face": "each element's outermost atom lies at a depth of 0.0 Å for O, 0.1 Å for Bi and 2.5 Å for Ti", "hse06_gap_eV": 3.56, "r2scan_rvv10_gap_without_spin_orbit_coupling_eV": 2.52, "spin_orbit_coupling_included": true, "bare_ionisation_energy_eV": 7.04, "bare_electron_affinity_eV": 3.48}, "film": {"formula": "GaP", "space_group": "F-43m", "lattice_lengths_A": [5.434, 5.434, 5.434], "face": "(100)", "cells_in_the_ending": 2, "outer_planes_before_relaxing": "Ga, P₂ at 1.4 Å, Ga₂ at 2.7 Å", "on_the_relaxed_bare_face": "each element's outermost atom lies at a depth of 0.0 Å for Ga and 0.2 Å for P", "note": "The lattice lengths are the unstrained crystal's, and the bare levels the strained film's.", "hse06_gap_eV": 2.21, "r2scan_rvv10_gap_without_spin_orbit_coupling_eV": 1.79, "spin_orbit_coupling_included": true, "bare_ionisation_energy_eV": 5.18, "bare_electron_affinity_eV": 2.96}, "fit": "8 cells of GaP(100) on 2 of Bi₂Ti₄O₁₁(100), with [011] along [010], in 113.6 Å² and 316 atoms; the film is strained by −1.1% and −2.8% in the plane and +1.8% along its normal", "values": {"valence_offset_eV": 2.81, "conduction_offset_eV": 1.47, "work_of_separation_J_per_m2": 0.39, "shortest_distance_across_A": 1.91, "interface_dipole_eV": 0.95, "alignment": "staggered (type II), with the lower conduction edge in Bi₂Ti₄O₁₁ and the higher valence edge in GaP"}, "standard_errors": {}, "definitions": {"valence_offset_eV": "The film's valence edge less the substrate's.", "conduction_offset_eV": "The film's conduction edge less the substrate's.", "work_of_separation_J_per_m2": "The energy to part the interface into two relaxed slabs, with the film still strained.", "shortest_distance_across_A": "The shortest distance between an atom of the substrate and one of the film.", "interface_dipole_eV": "How far joining raises the film's levels against the substrate's, from where a common vacuum level puts them."}, "search": ["the learned potential PET-MAD, with D3's dispersion, relaxed 32 placings of 2 pairs of endings, and has a work of separation of 0.48 J/m² for this one", "Bi₂Ti₄O₁₁ ends, before relaxing and in one cell of its face, in BiO, O at 0.8 Å, O at 1.3 Å, BiO at 2.1 Å (the cut goes through a plane of Bi₂O₂, and leaves it partly filled, with BiO)", "GaP(100) is made neutral by a partly filled outer plane, and ends, before relaxing and in 2 cells of its face, in Ga, P₂ at 1.4 Å, Ga₂ at 2.7 Å"], "other_endings": ["in the same DFT with GaP ending in P, Ga₂ at 1.4 Å, P₂ at 2.7 Å, which ranks 0.14 J/m² behind: valence offset +1.38 eV, conduction offset +0.03 eV, dipole +1.02 eV and work of separation 0.61 J/m², with a bare ionisation energy of 6.68 eV for GaP and P–O nearest across (its joined cell's furthest atom, of P, moved 2.36 Å; less sure, for states deep in a bare slab's gap and a rearranged joined cell)"], "bonding": "shortest distance across 1.91 Å (Ga–O, the film's atom first); contacts within 1.17 times their covalent radii and 0.7 Å of both atoms' shortest: Ga–O 1.8 per nm² at 1.91–1.93 Å, P–Bi 1.8 per nm² at 2.80–2.91 Å", "structure": {"cell_A": [[7.603, 0.0, 0.0], [0.0, 14.941, 0.0], [0.0, 0.0, 56.0]], "symbols": "Bi O O O O Bi Ti Ti O O O O Ti Ti O O O O O O Ti Ti O O O O Ti Ti Bi Bi O O O O O O O O Bi Bi Ti Ti O O O O Ti Ti O O O O O O Ti Ti O O O O Ti Ti Bi Bi O O O O O O O O Bi Bi Ti Ti O O O O Ti Ti O O O O O O Ti Ti O O O O Ti Ti Bi O O O O Bi Bi O O O O Bi Ti Ti O O O O Ti Ti O O O O O O Ti Ti O O O O Ti Ti Bi Bi O O O O O O O O Bi Bi Ti Ti O O O O Ti Ti O O O O O O Ti Ti O O O O Ti Ti Bi Bi O O O O O O O O Bi Bi Ti Ti O O O O Ti Ti O O O O O O Ti Ti O O O O Ti Ti Bi O O O O Bi Ga P P Ga Ga P P Ga Ga P P Ga Ga P P Ga Ga P P Ga Ga P P Ga Ga P P Ga Ga P P Ga Ga P P Ga Ga P P Ga Ga P P Ga Ga P P Ga Ga P P Ga Ga P P Ga Ga P P Ga Ga P P Ga Ga P P Ga Ga P P Ga Ga P P Ga Ga P P Ga Ga P P Ga Ga P P Ga Ga P P Ga Ga P P Ga Ga P P Ga Ga P P Ga Ga P P Ga Ga P P Ga", "substrate_atoms": 204, "positions_from_the_learned_potential_A": [[2.53, 13.51, 6.65], [0.9, 12.09, 6.54], [0.99, 0.03, 7.33], [2.89, 9.57, 7.76], [2.82, 12.54, 8.52], [0.7, 11.03, 8.35], [2.82, 8.24, 9.02], [0.94, 0.49, 9.09], [2.86, 0.28, 9.25], [0.94, 7.75, 8.94], [2.84, 6.33, 9.84], [0.95, 13.8, 10.08], [2.84, 13.6, 10.42], [0.95, 6.22, 10.36], [2.84, 9.29, 10.44], [0.96, 2.05, 10.11], [2.93, 11.91, 11.14], [0.91, 4.56, 11.12], [0.94, 7.16, 11.86], [2.85, 14.48, 11.98], [0.95, 2.81, 11.72], [2.84, 10.31, 11.98], [0.96, 10.12, 12.32], [2.85, 2.56, 12.15], [0.94, 1.19, 13.16], [2.86, 8.66, 13.16], [0.98, 8.39, 13.27], [2.82, 0.92, 13.27], [0.69, 12.9, 13.72], [3.11, 5.43, 13.72], [0.98, 3.97, 13.81], [2.82, 11.44, 13.81], [0.9, 6.82, 14.49], [2.9, 14.29, 14.49], [1.0, 9.3, 15.06], [2.8, 1.83, 15.06], [0.92, 12.15, 15.74], [2.88, 4.68, 15.74], [1.21, 3.22, 15.83], [2.6, 10.69, 15.83], [0.92, 7.73, 16.29], [2.88, 0.26, 16.29], [0.96, 14.93, 16.39], [2.84, 7.46, 16.39], [0.94, 6.0, 17.26], [2.86, 13.47, 17.26], [0.95, 13.27, 17.63], [2.85, 5.8, 17.63], [0.95, 9.02, 17.64], [2.85, 1.55, 17.64], [1.04, 11.6, 18.42], [2.76, 4.13, 18.42], [2.85, 6.71, 19.2], [0.95, 14.18, 19.2], [2.85, 2.46, 19.21], [0.95, 9.93, 19.21], [2.86, 9.73, 19.58], [0.94, 2.26, 19.58], [2.84, 0.79, 20.45], [0.96, 8.26, 20.45], [2.88, 7.99, 20.56], [0.92, 0.52, 20.56], [2.6, 12.51, 21.01], [1.21, 5.04, 21.01], [2.88, 3.58, 21.1], [0.92, 11.05, 21.1], [2.8, 6.43, 21.78], [1.0, 13.9, 21.78], [2.9, 8.91, 22.35], [0.9, 1.44, 22.35], [2.82, 11.75, 23.03], [0.98, 4.28, 23.03], [3.11, 2.83, 23.12], [0.69, 10.3, 23.12], [2.82, 7.34, 23.57], [0.98, 14.81, 23.57], [2.85, 14.48, 23.72], [0.94, 7.09, 23.67], [2.84, 5.63, 24.54], [0.94, 13.1, 24.65], [2.84, 12.86, 25.0], [0.95, 5.42, 24.83], [2.85, 8.58, 24.98], [1.09, 1.18, 24.94], [2.88, 11.19, 25.74], [0.92, 3.78, 25.63], [0.91, 6.39, 26.42], [2.84, 13.72, 26.68], [0.98, 2.14, 26.44], [2.84, 9.5, 26.48], [0.93, 9.39, 27.01], [2.85, 1.94, 26.97], [0.99, 0.57, 27.82], [2.84, 8.0, 27.83], [0.95, 7.48, 27.81], [2.89, 0.13, 27.8], [2.84, 4.8, 28.33], [0.62, 3.24, 28.25], [1.17, 6.17, 29.09], [2.88, 0.07, 29.75], [2.87, 3.44, 29.9], [0.9, 1.74, 29.87], [6.33, 13.51, 6.65], [4.7, 12.09, 6.54], [4.79, 0.03, 7.33], [6.69, 9.57, 7.76], [6.62, 12.54, 8.52], [4.5, 11.03, 8.35], [6.62, 8.24, 9.02], [4.74, 0.49, 9.09], [6.66, 0.28, 9.25], [4.74, 7.75, 8.94], [6.64, 6.33, 9.84], [4.75, 13.8, 10.08], [6.65, 13.6, 10.42], [4.75, 6.22, 10.36], [6.65, 9.29, 10.44], [4.76, 2.05, 10.11], [6.73, 11.91, 11.14], [4.71, 4.56, 11.12], [4.74, 7.16, 11.86], [6.65, 14.48, 11.98], [4.75, 2.81, 11.72], [6.64, 10.31, 11.98], [4.76, 10.12, 12.32], [6.65, 2.56, 12.15], [4.74, 1.19, 13.16], [6.67, 8.66, 13.16], [4.78, 8.39, 13.27], [6.62, 0.92, 13.27], [4.5, 12.9, 13.72], [6.91, 5.43, 13.72], [4.78, 3.97, 13.81], [6.62, 11.44, 13.81], [4.7, 6.82, 14.49], [6.7, 14.29, 14.49], [4.8, 9.3, 15.06], [6.6, 1.83, 15.06], [4.72, 12.15, 15.74], [6.68, 4.68, 15.74], [5.01, 3.22, 15.83], [6.4, 10.69, 15.83], [4.72, 7.73, 16.29], [6.68, 0.26, 16.29], [4.76, 14.93, 16.39], [6.64, 7.46, 16.39], [4.74, 6.0, 17.26], [6.66, 13.47, 17.26], [4.75, 13.27, 17.63], [6.65, 5.8, 17.63], [4.75, 9.02, 17.64], [6.65, 1.55, 17.64], [4.84, 11.6, 18.42], [6.56, 4.13, 18.42], [6.65, 6.71, 19.2], [4.75, 14.18, 19.2], [6.65, 2.46, 19.21], [4.75, 9.93, 19.21], [6.66, 9.73, 19.58], [4.74, 2.26, 19.58], [6.64, 0.79, 20.45], [4.76, 8.26, 20.45], [6.68, 7.99, 20.56], [4.72, 0.52, 20.56], [6.4, 12.51, 21.01], [5.01, 5.04, 21.01], [6.68, 3.58, 21.1], [4.72, 11.05, 21.1], [6.6, 6.43, 21.78], [4.8, 13.9, 21.78], [6.7, 8.91, 22.35], [4.7, 1.44, 22.35], [6.62, 11.75, 23.03], [4.78, 4.28, 23.03], [6.91, 2.83, 23.12], [4.5, 10.3, 23.12], [6.62, 7.34, 23.57], [4.78, 14.81, 23.57], [6.66, 14.58, 23.82], [4.74, 7.08, 23.67], [6.65, 5.6, 24.52], [4.75, 13.1, 24.65], [6.64, 12.86, 25.07], [4.76, 5.41, 24.83], [6.66, 8.53, 25.02], [4.58, 1.16, 24.92], [6.67, 11.14, 25.71], [4.62, 3.75, 25.55], [4.79, 6.35, 26.43], [6.66, 13.63, 26.73], [4.72, 2.14, 26.42], [6.64, 9.49, 26.49], [4.76, 9.39, 27.0], [6.65, 1.74, 26.58], [4.73, 0.55, 27.75], [6.65, 7.91, 27.95], [4.74, 7.48, 27.81], [6.62, 0.22, 27.68], [6.67, 4.76, 28.46], [5.01, 3.35, 28.1], [4.49, 6.2, 29.1], [6.65, 0.65, 29.48], [6.41, 3.74, 30.36], [4.72, 2.28, 30.0], [1.69, 9.27, 49.46], [7.12, 9.27, 49.31], [0.06, 13.01, 49.32], [7.39, 7.4, 47.83], [7.39, 11.14, 47.83], [1.69, 11.13, 46.44], [5.49, 11.14, 46.44], [5.49, 13.0, 45.05], [5.49, 9.27, 45.06], [7.39, 9.27, 43.68], [7.39, 13.0, 43.68], [3.58, 11.13, 42.29], [7.39, 11.13, 42.29], [1.68, 11.13, 40.92], [5.48, 11.13, 40.92], [1.68, 9.27, 39.52], [5.48, 9.27, 39.52], [7.39, 9.27, 38.15], [7.39, 13.0, 38.15], [3.59, 11.13, 36.72], [7.38, 11.13, 36.72], [1.68, 11.13, 35.35], [5.49, 11.15, 35.33], [5.43, 13.05, 33.9], [1.7, 13.04, 33.95], [7.4, 9.04, 32.45], [7.39, 13.4, 32.5], [7.4, 11.23, 32.33], [1.69, 1.8, 49.46], [7.12, 1.8, 49.31], [0.06, 5.54, 49.32], [7.39, 14.87, 47.83], [7.39, 3.67, 47.83], [1.69, 3.66, 46.44], [5.49, 3.67, 46.44], [5.49, 5.53, 45.05], [5.49, 1.8, 45.06], [7.39, 1.8, 43.68], [7.39, 5.53, 43.68], [3.58, 3.66, 42.29], [7.39, 3.66, 42.29], [1.68, 3.66, 40.92], [5.48, 3.66, 40.92], [1.68, 1.8, 39.52], [5.48, 1.8, 39.52], [7.39, 1.8, 38.15], [7.39, 5.53, 38.15], [3.59, 3.67, 36.77], [7.38, 3.66, 36.76], [1.68, 3.66, 35.44], [5.48, 3.63, 35.41], [5.52, 5.55, 34.05], [1.72, 5.52, 34.04], [7.37, 1.71, 32.67], [7.44, 5.97, 32.71], [7.17, 3.89, 32.07], [5.49, 13.0, 49.46], [3.32, 13.01, 49.31], [3.86, 1.8, 49.32], [3.59, 11.14, 47.83], [3.59, 14.87, 47.83], [5.49, 14.87, 46.44], [1.69, 14.88, 46.44], [1.68, 1.8, 45.05], [1.68, 13.0, 45.06], [3.58, 13.0, 43.68], [3.58, 1.8, 43.68], [7.39, 14.87, 42.29], [3.58, 14.87, 42.29], [5.48, 14.87, 40.92], [1.68, 14.87, 40.92], [5.48, 13.0, 39.52], [1.68, 13.0, 39.52], [3.58, 13.0, 38.15], [3.58, 1.8, 38.15], [7.38, 14.86, 36.76], [3.57, 14.87, 36.77], [5.47, 14.83, 35.42], [1.68, 14.86, 35.41], [1.65, 1.81, 34.04], [5.42, 1.73, 34.01], [3.55, 12.66, 32.51], [3.53, 1.79, 32.62], [3.33, 14.67, 31.55], [5.49, 5.53, 49.46], [3.32, 5.54, 49.31], [3.86, 9.27, 49.32], [3.59, 3.67, 47.83], [3.59, 7.4, 47.83], [5.49, 7.4, 46.44], [1.69, 7.41, 46.44], [1.68, 9.27, 45.05], [1.68, 5.53, 45.06], [3.58, 5.53, 43.68], [3.58, 9.27, 43.68], [7.39, 7.4, 42.29], [3.58, 7.4, 42.29], [5.48, 7.4, 40.92], [1.68, 7.4, 40.92], [5.48, 5.53, 39.52], [1.68, 5.53, 39.52], [3.58, 5.53, 38.15], [3.58, 9.27, 38.15], [7.41, 7.41, 36.74], [3.6, 7.41, 36.77], [5.49, 7.44, 35.41], [1.73, 7.43, 35.4], [1.71, 9.25, 33.9], [5.49, 9.26, 33.9], [3.63, 5.12, 32.62], [3.6, 9.45, 32.41], [3.62, 7.26, 32.23]], "relaxed_positions_A": [[2.53, 13.51, 6.65], [0.9, 12.09, 6.54], [0.99, 0.03, 7.33], [2.89, 9.57, 7.76], [2.82, 12.54, 8.52], [0.7, 11.03, 8.35], [2.82, 8.24, 9.02], [0.94, 0.49, 9.09], [2.86, 0.28, 9.25], [0.94, 7.75, 8.94], [2.84, 6.33, 9.84], [0.95, 13.8, 10.08], [2.84, 13.6, 10.42], [0.95, 6.22, 10.36], [2.84, 9.29, 10.44], [0.96, 2.05, 10.11], [2.93, 11.91, 11.14], [0.91, 4.56, 11.12], [0.94, 7.16, 11.86], [2.85, 14.48, 11.98], [0.95, 2.81, 11.72], [2.84, 10.31, 11.98], [0.96, 10.12, 12.32], [2.85, 2.56, 12.15], [0.94, 1.19, 13.16], [2.86, 8.66, 13.16], [0.98, 8.39, 13.27], [2.82, 0.92, 13.27], [0.69, 12.9, 13.72], [3.11, 5.43, 13.72], [0.98, 3.97, 13.81], [2.82, 11.44, 13.81], [0.9, 6.82, 14.49], [2.9, 14.29, 14.49], [1.0, 9.3, 15.06], [2.8, 1.83, 15.06], [0.92, 12.15, 15.74], [2.88, 4.68, 15.74], [1.21, 3.22, 15.83], [2.6, 10.69, 15.83], [0.92, 7.73, 16.29], [2.88, 0.26, 16.29], [0.96, 14.93, 16.39], [2.84, 7.46, 16.39], [0.94, 6.0, 17.26], [2.86, 13.47, 17.26], [0.95, 13.27, 17.63], [2.85, 5.8, 17.63], [0.95, 9.02, 17.64], [2.85, 1.55, 17.64], [1.04, 11.6, 18.42], [2.76, 4.13, 18.42], [2.85, 6.71, 19.2], [0.95, 14.18, 19.2], [2.85, 2.46, 19.21], [0.95, 9.93, 19.21], [2.86, 9.73, 19.58], [0.94, 2.26, 19.58], [2.84, 0.79, 20.45], [0.96, 8.26, 20.45], [2.88, 7.99, 20.56], [0.92, 0.52, 20.56], [2.6, 12.51, 21.01], [1.21, 5.04, 21.01], [2.88, 3.58, 21.1], [0.92, 11.05, 21.1], [2.8, 6.43, 21.78], [1.0, 13.9, 21.78], [2.9, 8.91, 22.35], [0.9, 1.44, 22.35], [2.82, 11.75, 23.03], [0.98, 4.28, 23.03], [3.11, 2.83, 23.12], [0.69, 10.3, 23.12], [2.82, 7.34, 23.57], [0.98, 14.81, 23.57], [2.85, 14.47, 23.69], [0.94, 7.09, 23.65], [2.84, 5.63, 24.54], [0.94, 13.1, 24.64], [2.84, 12.87, 25.02], [0.95, 5.42, 24.87], [2.85, 8.59, 24.97], [1.08, 1.18, 24.92], [2.88, 11.18, 25.71], [0.91, 3.78, 25.63], [0.93, 6.41, 26.42], [2.84, 13.73, 26.66], [0.95, 2.13, 26.46], [2.84, 9.5, 26.48], [0.94, 9.4, 26.99], [2.84, 1.94, 26.99], [0.97, 0.55, 27.77], [2.85, 8.04, 27.83], [0.96, 7.5, 27.84], [2.86, 0.14, 27.82], [2.86, 4.79, 28.32], [0.6, 3.21, 28.24], [1.23, 6.19, 29.07], [2.83, 0.08, 29.74], [2.87, 3.45, 29.9], [0.84, 1.72, 29.95], [6.33, 13.51, 6.65], [4.7, 12.09, 6.54], [4.79, 0.03, 7.33], [6.69, 9.57, 7.76], [6.62, 12.54, 8.52], [4.5, 11.03, 8.35], [6.62, 8.24, 9.02], [4.74, 0.49, 9.09], [6.66, 0.28, 9.25], [4.74, 7.75, 8.94], [6.64, 6.33, 9.84], [4.75, 13.8, 10.08], [6.65, 13.6, 10.42], [4.75, 6.22, 10.36], [6.65, 9.29, 10.44], [4.76, 2.05, 10.11], [6.73, 11.91, 11.14], [4.71, 4.56, 11.12], [4.74, 7.16, 11.86], [6.65, 14.48, 11.98], [4.75, 2.81, 11.72], [6.64, 10.31, 11.98], [4.76, 10.12, 12.32], [6.65, 2.56, 12.15], [4.74, 1.19, 13.16], [6.67, 8.66, 13.16], [4.78, 8.39, 13.27], [6.62, 0.92, 13.27], [4.5, 12.9, 13.72], [6.91, 5.43, 13.72], [4.78, 3.97, 13.81], [6.62, 11.44, 13.81], [4.7, 6.82, 14.49], [6.7, 14.29, 14.49], [4.8, 9.3, 15.06], [6.6, 1.83, 15.06], [4.72, 12.15, 15.74], [6.68, 4.68, 15.74], [5.01, 3.22, 15.83], [6.4, 10.69, 15.83], [4.72, 7.73, 16.29], [6.68, 0.26, 16.29], [4.76, 14.93, 16.39], [6.64, 7.46, 16.39], [4.74, 6.0, 17.26], [6.66, 13.47, 17.26], [4.75, 13.27, 17.63], [6.65, 5.8, 17.63], [4.75, 9.02, 17.64], [6.65, 1.55, 17.64], [4.84, 11.6, 18.42], [6.56, 4.13, 18.42], [6.65, 6.71, 19.2], [4.75, 14.18, 19.2], [6.65, 2.46, 19.21], [4.75, 9.93, 19.21], [6.66, 9.73, 19.58], [4.74, 2.26, 19.58], [6.64, 0.79, 20.45], [4.76, 8.26, 20.45], [6.68, 7.99, 20.56], [4.72, 0.52, 20.56], [6.4, 12.51, 21.01], [5.01, 5.04, 21.01], [6.68, 3.58, 21.1], [4.72, 11.05, 21.1], [6.6, 6.43, 21.78], [4.8, 13.9, 21.78], [6.7, 8.91, 22.35], [4.7, 1.44, 22.35], [6.62, 11.75, 23.03], [4.78, 4.28, 23.03], [6.91, 2.83, 23.12], [4.5, 10.3, 23.12], [6.62, 7.34, 23.57], [4.78, 14.81, 23.57], [6.66, 14.58, 23.79], [4.74, 7.09, 23.65], [6.64, 5.6, 24.53], [4.76, 13.1, 24.64], [6.64, 12.86, 25.07], [4.75, 5.4, 24.85], [6.66, 8.53, 25.0], [4.59, 1.16, 24.91], [6.68, 11.12, 25.67], [4.59, 3.74, 25.52], [4.78, 6.36, 26.43], [6.65, 13.6, 26.72], [4.72, 2.14, 26.45], [6.65, 9.49, 26.49], [4.77, 9.39, 26.98], [6.63, 1.72, 26.59], [4.72, 0.55, 27.74], [6.65, 7.94, 27.94], [4.74, 7.49, 27.82], [6.6, 0.2, 27.7], [6.66, 4.71, 28.51], [4.99, 3.37, 28.07], [4.45, 6.21, 29.08], [6.68, 0.56, 29.49], [6.42, 3.66, 30.37], [4.64, 2.25, 30.06], [1.71, 9.27, 49.45], [7.14, 9.28, 49.3], [0.08, 13.01, 49.31], [7.41, 7.41, 47.82], [7.41, 11.14, 47.82], [1.71, 11.14, 46.43], [5.51, 11.15, 46.43], [5.51, 13.01, 45.04], [5.51, 9.27, 45.05], [7.41, 9.27, 43.67], [7.41, 13.01, 43.67], [3.6, 11.14, 42.28], [7.41, 11.14, 42.28], [1.7, 11.14, 40.91], [5.5, 11.14, 40.91], [1.7, 9.27, 39.51], [5.5, 9.27, 39.51], [7.41, 9.27, 38.14], [7.41, 13.01, 38.14], [3.61, 11.14, 36.71], [7.4, 11.13, 36.72], [1.7, 11.13, 35.33], [5.51, 11.14, 35.31], [5.45, 13.03, 33.89], [1.71, 13.02, 33.94], [7.43, 9.05, 32.42], [7.41, 13.4, 32.48], [7.44, 11.23, 32.26], [1.71, 1.8, 49.45], [7.14, 1.81, 49.3], [0.08, 5.54, 49.31], [7.41, 14.88, 47.82], [7.41, 3.67, 47.82], [1.71, 3.67, 46.43], [5.51, 3.68, 46.43], [5.51, 5.54, 45.04], [5.51, 1.8, 45.05], [7.41, 1.8, 43.67], [7.41, 5.54, 43.67], [3.6, 3.67, 42.28], [7.41, 3.67, 42.28], [1.7, 3.67, 40.91], [5.5, 3.67, 40.91], [1.7, 1.8, 39.51], [5.5, 1.8, 39.51], [7.41, 1.8, 38.14], [7.41, 5.54, 38.14], [3.6, 3.67, 36.76], [7.39, 3.66, 36.76], [1.69, 3.69, 35.41], [5.5, 3.65, 35.38], [5.51, 5.57, 34.02], [1.71, 5.55, 34.0], [7.38, 1.71, 32.65], [7.43, 5.99, 32.63], [7.17, 3.9, 32.11], [5.51, 13.01, 49.45], [3.34, 13.01, 49.3], [3.88, 1.81, 49.31], [3.61, 11.14, 47.82], [3.61, 14.88, 47.82], [5.51, 14.87, 46.43], [1.71, 14.88, 46.43], [1.7, 1.8, 45.04], [1.7, 13.01, 45.05], [3.6, 13.01, 43.67], [3.6, 1.8, 43.67], [7.41, 14.87, 42.28], [3.6, 14.87, 42.28], [5.5, 14.87, 40.91], [1.7, 14.87, 40.91], [5.5, 13.01, 39.51], [1.7, 13.01, 39.51], [3.6, 13.01, 38.14], [3.6, 1.8, 38.14], [7.41, 14.87, 36.75], [3.6, 14.87, 36.76], [5.49, 14.82, 35.4], [1.71, 14.86, 35.39], [1.66, 1.82, 34.05], [5.43, 1.73, 34.03], [3.56, 12.61, 32.48], [3.55, 1.77, 32.6], [3.32, 14.63, 31.57], [5.51, 5.54, 49.45], [3.34, 5.54, 49.3], [3.88, 9.28, 49.31], [3.61, 3.67, 47.82], [3.61, 7.41, 47.82], [5.51, 7.4, 46.43], [1.71, 7.41, 46.43], [1.7, 9.27, 45.04], [1.7, 5.54, 45.05], [3.6, 5.54, 43.67], [3.6, 9.27, 43.67], [7.41, 7.4, 42.28], [3.6, 7.4, 42.28], [5.5, 7.4, 40.91], [1.7, 7.4, 40.91], [5.5, 5.54, 39.51], [1.7, 5.54, 39.51], [3.6, 5.54, 38.14], [3.6, 9.27, 38.14], [7.42, 7.41, 36.73], [3.61, 7.42, 36.76], [5.51, 7.44, 35.39], [1.74, 7.44, 35.38], [1.74, 9.26, 33.89], [5.51, 9.26, 33.89], [3.63, 5.13, 32.59], [3.63, 9.45, 32.39], [3.64, 7.26, 32.17]], "largest_force_eV_per_A": 0.049}, "notes_on_the_results": {"warnings": ["Bi₂Ti₄O₁₁'s bare levels, and so the dipole, are those of its partly filled plane, and may be far from a real surface's. So may the line-up, where the crystals hardly bond.", "GaP's bare levels, and so the dipole, are those of its partly filled plane, and may be far from a real surface's. So may the line-up, where the crystals hardly bond."]}, "run_times": ["structure search with the learned potential PET-MAD and D3 (316 atoms): 1,144 s on 16 vCPUs (AMD EPYC).", "r²SCAN+rVV10 potentials and edges of a bulk crystal in our DFT code, 2 runs (2 to 34 atoms): 3 to 15 s each on 16 vCPUs (AMD EPYC).", "HSE06 band edges of a bulk crystal in our DFT code (34 atoms): 14 s on 60 vCPUs (AMD EPYC).", "HSE06 band edges of a bulk crystal in our DFT code (2 atoms): 8 s on 16 vCPUs (Intel Xeon).", "r²SCAN+rVV10 relaxation of a slab in our DFT code, 6 runs (112 to 316 atoms): 71 to 3,903 s each on 16 vCPUs (AMD EPYC, Intel Xeon).", "r²SCAN+rVV10 single point of a slab in our DFT code, 2 runs (316 atoms): 564 to 565 s each on 60 vCPUs (AMD EPYC, Intel Xeon).", "r²SCAN+rVV10 single point of a slab in our DFT code, 3 runs (112 to 204 atoms): 98 to 215 s each on 16 vCPUs (AMD EPYC)."]}